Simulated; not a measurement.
{"series": "Pairs of Mg on a site of Al with a defect between the sites in α-Al2O3, at the charge 0", "what_changes": "the partner", "about": "These values are gathered from the members' own records, and the series may have further members that aren't given here. A pair of members is compared in the methods that have both. The methods disagree on it if two put it in opposite orders, each by more than any stated margin, and it's otherwise too close to tell if one is within that margin. Signs are counted likewise. A percentage is null where the mean size is within the margin. Agreement between methods doesn't show that they're right.", "quantities": [{"quantity": "the relaxation volume, in Å³", "methods_and_checks": ["Plane-wave PAW DFT, from supercells' stresses, with each method on its own lattice. Against measurements, and as a share of their mean size, HSE06 missed the volumes of 12 dopants in Si, Ge, GaAs and diamond by 20% on average, the pressure shifts of 16 levels in Si, Ge, GaAs and InP by 19%, and the traceless dipoles of 6 defects in Si and diamond by 26%, with every clear sign right. Most of those levels' shifts are largely the band's own. No other host was checked, and so no oxide or nitride."], "members": [{"member": "an interstitial Cu", "HSE06": 13.5, "DD-r²SCAN": 13.0, "r²SCAN": 13.6}, {"member": "an interstitial H", "HSE06": 6.3, "DD-r²SCAN": 6.1, "r²SCAN": 6.3}], "agreement": {"margin": 0.7, "all methods": {"on_each_member's_sign": {"agree": 2, "disagree": 0}, "on_each_pair's_order": {"agree": 1, "disagree": 0}}, "DD-r²SCAN against HSE06": {"on_each_member's_sign": {"agree": 2, "disagree": 0}, "on_each_pair's_order": {"agree": 1, "disagree": 0}, "mean_difference": -0.35, "mean_absolute_difference_as_percent_of_the_mean_size": 3.5, "mean_absolute_difference_in_changes_between_members_as_percent_of_their_mean_size": 4.2}, "r²SCAN against HSE06": {"on_each_member's_sign": {"agree": 2, "disagree": 0}, "on_each_pair's_order": {"agree": 1, "disagree": 0}, "mean_difference": 0.05, "mean_absolute_difference_as_percent_of_the_mean_size": 0.5, "mean_absolute_difference_in_changes_between_members_as_percent_of_their_mean_size": 1.4}}}]}